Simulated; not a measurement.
{"series": "Thermal ALD on Co(0001) with O3", "what_changes": "the metal's precursor", "about": "These values are gathered from the members' own records, and the series may have further members that aren't given here. A pair of members is compared in the methods that have both. The methods disagree on it if two put it in opposite orders, each by more than any stated margin, and it's otherwise too close to tell if one is within that margin. Signs are counted likewise. A percentage is null where the mean size is within the margin. Agreement between methods doesn't show that they're right.", "quantities": [{"quantity": "the lowest temperature at which the film grows, limited or not, in K", "methods_and_checks": ["Our own mean-field simulations of thermal ALD on one face of the film, every 25 °C from 50 to 650 °C, with rate constants from plane-wave DFT: rev-vdW-DF2's structures and vibrations, and each functional's single points. Doses are 10 Pa of the precursor for 2 s and 100 Pa of each co-reactant for 10 s. optB88-vdW is close kin to rev-vdW-DF2, and RPBE has no dispersion, which can give a molecule a false barrier to landing. The model has only the film's own surface and buries free carbon only where a quantity says so, so it can miss the decomposition that ends a real window. It assumes that by-products never return, so that an uphill cycle can run, that a dose of Si or B limits itself, and that just one layer of a compound film can react in a cycle, and mixes freely. It also assumes that H and a co-reactant's own species don't crowd the precursor's, though in DFT's layers they do. Many windows rest on that, so a note gives rev-vdW-DF2's value with shared crowding where it differs. Each cycle has its own list of steps, whose choice can change a carbon-bearing precursor's growth hundreds of times, and decide whether there is any. A full layer can jam, since a step's products need their whole size in it, which can give a false lack of growth. Growth can be very sensitive to those sizes: making one residue 7% smaller cut one cycle's a hundredfold, and giving fragments that differ only in H their own sizes, in place of one, moved some onsets by over 200 K, in several functionals alike. Growth counts as the film's where it's near its composition, the precursor doesn't go on depositing with its residues, and no one foreign solid stays favoured, with over one atom a nm² of its foreign elements on the face, through all the doses (in unlimited growth, the precursor's) of the last cycle, or of most of the last ones where they swing. One usually is after some dose, so a real film may be impure. Growth doesn't count as self-limited where a longer dose of the precursor, or of a co-reactant with Al or Zn, was found to raise the deposit steeply, to several layers. All four functionals put every checked deposition from a halide, a carbonyl or RuO4 too far uphill, by about half of its enthalpy's mean size, so a lack of growth, or etching, may be false even where they agree. This model missed our pass mark against published processes (70% of each outcome right, and temperatures within 50 K, better than guessing their median and 75% in order). So did an earlier version, whose cases guided its changes. It ran at its own doses, on flat faces, and is fitted to no case, but wasn't built blind to any. Growth counted, self-limited or not, at any temperature that the paper tried, unless one foreign solid stayed favoured. The figures are rev-vdW-DF2's. Its new cases are too few for a pass. Of 6 processes that grew the metal, it grew it in 3, but all of those are just old cases with one more dose. In 6 that grew an oxide or a nitride, it grew no metal, but nothing else either. For 7 precursors, its temperatures of decomposition were a mean 219 K from the published ones (42% of the absolute temperature; +162 K with its sign), or 120 K (23%; +40 K) if their carbon can become graphite, against 85 K for guessing their median. Many of the published ones are only upper bounds, and one is disputed. On the old cases, which are no test of the changes, it grew the metal in 19 of the 24 that did (RPBE in 4, and rev-vdW-DF2 in 2 if every adsorbate crowds every other), and wrongly in 3 of the 11 that didn't. It was off by 78 K (16%; +58 K) in 18 lowest reported temperatures of growth, against 47 K for guessing, and by 267 K (50%; +255 K) in 8 of decomposition, or 126 K (24%; +37 K) with graphite, against 86 K. Temperatures outside 50 to 650 °C count as those ends, and without graphite 9 of the 15 precursors didn't decompose below 650 °C. Most of the processes that grew the metal burn the ligands of Ru, Rh or Ir, and none confirms the model's growth from a chloride, or of a silicide or an aluminide. The model also missed our pass mark on published processes for Co, Cu, Ni, Pt, W and four nitrides, with no silicide or aluminide among them. They were listed beforehand, but the model was then changed after runs on closely related cycles, and a few weren't calculated. In rev-vdW-DF2 it grew the metal in 13 of 15 that did (7 if every adsorbate crowds every other, and 4 in RPBE), though two of those were only a Cu precursor's own decomposition. The count stayed at 13 until more of nitrogen's steps were added, which made it 14, but that came after these results had been seen, so the gain is no test. It grew the metal in just 2 of 12 more that had been set aside as poorer tests. It grew a conducting nitride in 2 of 10 that did, and only from 450 °C. Of 28 that gave an oxide, another nitride or nothing, it wrongly grew the conductor in 11 (4 with that crowding), and nothing in 14. With O₂ or O₃ as the only co-reactant, all 12 processes of Co, Cu, Ni and W really gave oxides, but it gave the metal in 7. It was off by a mean 122 K (23% of the absolute temperature; +89 K with its sign) in 11 lowest reported temperatures of growth, most of all on the nitrides, against 79 K for guessing their median. In 11 temperatures of decomposition, many only bounds and none on Cu or Ni, it was off by 264 K (51%; +264 K), or 135 K (26%; +84 K) with graphite, against 66 K. Those figures count as 650 °C the 2 that didn't grow below that, and the 7 that didn't decompose (1 with graphite)."], "members": [{"member": "Co(CH2CHCH2)(CO)3", "note": "With shared crowding, none. The cycles already deposit from 373 K in r²SCAN+rVV10 (solid C) and 373 K in optB88-vdW (solid Co3O4), and only the favouring of that solid keeps this from counting. How much of it would form wasn't calculated. At 250 °C rev-vdW-DF2 favours solid C after Co(CH2CHCH2)(CO)3, by 1.08 eV an atom; and Co3O4 after O3, by 0.87 eV an atom. The model keeps such atoms on top, for another dose to remove, so a real film may be less pure, or that solid. With O2 or O3 alone, all 12 checked published processes of Co, Cu, Ni and W gave oxides, which can't grow in these cycles, so the growth of metallic Co is probably false. With no Hubbard U, rev-vdW-DF2 forms CoO from its elements with a static energy of -1.58 eV, 32% less in size than r²SCAN+rVV10's -2.33, so it may miss an oxide. The precursor's carbon has no sink in the model's main runs, so any that stays shuts the face, and limits the growth by assumption. A lack of deposition by the precursor alone, or a window's upper end, is therefore no sign that it's stable. In the other limit, if its carbon can also become graphite with no barrier, which may be too easy, the precursor alone first goes on depositing at 100 °C in rev-vdW-DF2. Only bare C atoms and chains become graphite, so any other fragments can jam the face, and delay that by over 100 K. CoO leaves as fast as its vapour pressure in the model allows at 650 °C in RPBE. That rate is an upper bound, and the pressure can be several powers of ten off, so any etching, onset or end of growth there is unsure. Near or below the simulated amounts of C*, DFT's layers rebuild the face or react, so their saturation is unsure, and a real face may go on reacting.", "rev-vdW-DF2": 373.0, "r²SCAN+rVV10": 398.0, "optB88-vdW": 398.0, "RPBE": 448.0}, {"member": "Co(CO)3(NO)", "note": "None up to 923 K in optB88-vdW. In optB88-vdW it may lie at a temperature above 673 K whose equations couldn't be integrated. With shared crowding, 923 K. How much of it would form wasn't calculated. With O2 or O3 alone, all 12 checked published processes of Co, Cu, Ni and W gave oxides, which can't grow in these cycles, so the growth of metallic Co is probably false. With no Hubbard U, rev-vdW-DF2 forms CoO from its elements with a static energy of -1.58 eV, 32% less in size than r²SCAN+rVV10's -2.33, so it may miss an oxide. The precursor's carbon has no sink in the model's main runs, so any that stays shuts the face, and limits the growth by assumption. A lack of deposition by the precursor alone, or a window's upper end, is therefore no sign that it's stable. In the other limit, if its carbon can also become graphite with no barrier, which may be too easy, the precursor alone first goes on depositing at 225 °C in rev-vdW-DF2. Only bare C atoms and chains become graphite, so any other fragments can jam the face, and delay that by over 100 K. CoO leaves as fast as its vapour pressure in the model allows at 650 °C in RPBE. That rate is an upper bound, and the pressure can be several powers of ten off, so any etching, onset or end of growth there is unsure. Growth counts as self-limited at 275 °C in RPBE, but may not be saturated, since at up to 100 K less the deposit rises steeply with a longer dose.", "rev-vdW-DF2": 898.0, "r²SCAN+rVV10": 748.0}, {"member": "Co(EtCp)2", "note": "None up to 923 K in RPBE. With shared crowding, none. The cycles already deposit from 523 K in rev-vdW-DF2 (solid Co3O4), 498 K in r²SCAN+rVV10 (solid Co3O4) and 523 K in optB88-vdW (solid Co3O4), and only the favouring of that solid keeps this from counting. How much of it would form wasn't calculated. At 350 °C rev-vdW-DF2 favours solid C after Co(EtCp)2, by 0.72 eV an atom; and Co3O4 after O3, by 0.81 eV an atom. The model keeps such atoms on top, for another dose to remove, so a real film may be less pure, or that solid. With O2 or O3 alone, all 12 checked published processes of Co, Cu, Ni and W gave oxides, which can't grow in these cycles, so the growth of metallic Co is probably false. With no Hubbard U, rev-vdW-DF2 forms CoO from its elements with a static energy of -1.58 eV, 32% less in size than r²SCAN+rVV10's -2.33, so it may miss an oxide. The precursor's carbon has no sink in the model's main runs, so any that stays shuts the face, and limits the growth by assumption. A lack of deposition by the precursor alone, or a window's upper end, is therefore no sign that it's stable. In the other limit, if its carbon can also become graphite with no barrier, which may be too easy, the precursor alone first goes on depositing at 200 °C in rev-vdW-DF2. Only bare C atoms and chains become graphite, so any other fragments can jam the face, and delay that by over 100 K. CoO leaves as fast as its vapour pressure in the model allows at 650 °C in RPBE. That rate is an upper bound, and the pressure can be several powers of ten off, so any etching, onset or end of growth there is unsure. Near or below the simulated amounts of C*, DFT's layers rebuild the face or react, so their saturation is unsure, and a real face may go on reacting.", "rev-vdW-DF2": 548.0, "r²SCAN+rVV10": 648.0, "optB88-vdW": 573.0}, {"member": "Co(Me-amd)2", "note": "None up to 923 K in RPBE. With shared crowding, none. The cycles already deposit from 523 K in rev-vdW-DF2 (solid Co3O4) and 548 K in optB88-vdW (solid Co3O4), and only the favouring of that solid keeps this from counting. How much of it would form wasn't calculated. At 350 °C rev-vdW-DF2 favours solid C after Co(Me-amd)2, by 0.81 eV an atom; and Co3O4 after O3, by 0.81 eV an atom. The model keeps such atoms on top, for another dose to remove, so a real film may be less pure, or that solid. With O2 or O3 alone, all 12 checked published processes of Co, Cu, Ni and W gave oxides, which can't grow in these cycles, so the growth of metallic Co is probably false. With no Hubbard U, rev-vdW-DF2 forms CoO from its elements with a static energy of -1.58 eV, 32% less in size than r²SCAN+rVV10's -2.33, so it may miss an oxide. The precursor's carbon has no sink in the model's main runs, so any that stays shuts the face, and limits the growth by assumption. A lack of deposition by the precursor alone, or a window's upper end, is therefore no sign that it's stable. In the other limit, if its carbon can also become graphite with no barrier, which may be too easy, the precursor alone first goes on depositing at 250 °C in rev-vdW-DF2. Only bare C atoms and chains become graphite, so any other fragments can jam the face, and delay that by over 100 K. CoO leaves as fast as its vapour pressure in the model allows at 650 °C in RPBE. That rate is an upper bound, and the pressure can be several powers of ten off, so any etching, onset or end of growth there is unsure. Each functional takes free Co(Me-amd)2 at its own lowest spin, with 1 unpaired electron in rev-vdW-DF2, but 3 in r²SCAN+rVV10. On the face they all began from rev-vdW-DF2's spin, so one that favours another may bind it too weakly, by up to several tenths of an eV. Near or below the simulated amounts of C*, DFT's layers rebuild the face or react, so their saturation is unsure, and a real face may go on reacting.", "rev-vdW-DF2": 573.0, "r²SCAN+rVV10": 648.0, "optB88-vdW": 623.0}, {"member": "Co(acac)2", "note": "None up to 923 K in RPBE. With shared crowding, none. The cycles already deposit from 498 K in rev-vdW-DF2 (solid Co3O4), 448 K in r²SCAN+rVV10 (solid Co3O4) and 523 K in optB88-vdW (solid Co3O4), and only the favouring of that solid keeps this from counting. How much of it would form wasn't calculated. At 325 °C rev-vdW-DF2 favours solid C after Co(acac)2, by 0.84 eV an atom; and Co3O4 after O3, by 0.82 eV an atom. The model keeps such atoms on top, for another dose to remove, so a real film may be less pure, or that solid. With O2 or O3 alone, all 12 checked published processes of Co, Cu, Ni and W gave oxides, which can't grow in these cycles, so the growth of metallic Co is probably false. With no Hubbard U, rev-vdW-DF2 forms CoO from its elements with a static energy of -1.58 eV, 32% less in size than r²SCAN+rVV10's -2.33, so it may miss an oxide. The precursor's carbon has no sink in the model's main runs, so any that stays shuts the face, and limits the growth by assumption. A lack of deposition by the precursor alone, or a window's upper end, is therefore no sign that it's stable. In the other limit, if its carbon can also become graphite with no barrier, which may be too easy, the precursor alone first goes on depositing at 150 °C in rev-vdW-DF2. Only bare C atoms and chains become graphite, so any other fragments can jam the face, and delay that by over 100 K. CoO leaves as fast as its vapour pressure in the model allows at 650 °C in RPBE. That rate is an upper bound, and the pressure can be several powers of ten off, so any etching, onset or end of growth there is unsure. Each functional takes free Co(acac)2 at its own lowest spin, with 1 unpaired electron in rev-vdW-DF2, but 3 in r²SCAN+rVV10. On the face they all began from rev-vdW-DF2's spin, so one that favours another may bind it too weakly, by up to several tenths of an eV. At 225 °C in rev-vdW-DF2 the cycles don't settle, but swing, and their mean is given. Such swings need the model's uniform layer, and may not be real. Near or below the simulated amounts of C*, DFT's layers rebuild the face or react, so their saturation is unsure, and a real face may go on reacting.", "rev-vdW-DF2": 523.0, "r²SCAN+rVV10": 548.0, "optB88-vdW": 548.0}, {"member": "Co(acac)3", "note": "None up to 923 K in RPBE. With shared crowding, none. The cycles already deposit from 573 K in r²SCAN+rVV10 (solid Co3O4) and 523 K in optB88-vdW (solid Co3O4), and only the favouring of that solid keeps this from counting. How much of it would form wasn't calculated. At 325 °C rev-vdW-DF2 favours solid C after Co(acac)3, by 0.75 eV an atom; and Co3O4 after O3, by 0.82 eV an atom. The model keeps such atoms on top, for another dose to remove, so a real film may be less pure, or that solid. With O2 or O3 alone, all 12 checked published processes of Co, Cu, Ni and W gave oxides, which can't grow in these cycles, so the growth of metallic Co is probably false. With no Hubbard U, rev-vdW-DF2 forms CoO from its elements with a static energy of -1.58 eV, 32% less in size than r²SCAN+rVV10's -2.33, so it may miss an oxide. As the precursor lands, a ligand already lets go of much of its hold on the metal, so its binding includes that, and its first barriers aren't those of the whole molecule. Whether a search finds such a form is partly chance, and can make similar precursors' binding differ by over 2 eV. The precursor's carbon has no sink in the model's main runs, so any that stays shuts the face, and limits the growth by assumption. A lack of deposition by the precursor alone, or a window's upper end, is therefore no sign that it's stable. In the other limit, if its carbon can also become graphite with no barrier, which may be too easy, the precursor alone first goes on depositing at 175 °C in rev-vdW-DF2. Only bare C atoms and chains become graphite, so any other fragments can jam the face, and delay that by over 100 K. CoO leaves as fast as its vapour pressure in the model allows at 650 °C in RPBE. That rate is an upper bound, and the pressure can be several powers of ten off, so any etching, onset or end of growth there is unsure. Near or below the simulated amounts of C*, DFT's layers rebuild the face or react, so their saturation is unsure, and a real face may go on reacting.", "rev-vdW-DF2": 498.0, "r²SCAN+rVV10": 648.0, "optB88-vdW": 548.0}, {"member": "Co(iPr-amd)2", "note": "None up to 923 K in RPBE. With shared crowding, none. The cycles already deposit from 573 K in r²SCAN+rVV10 (solid Co3O4), and only the favouring of that solid keeps this from counting. How much of it would form wasn't calculated. At 375 °C rev-vdW-DF2 favours solid C after Co(iPr-amd)2, by 0.69 eV an atom; and Co3O4 after O3, by 0.79 eV an atom. The model keeps such atoms on top, for another dose to remove, so a real film may be less pure, or that solid. With O2 or O3 alone, all 12 checked published processes of Co, Cu, Ni and W gave oxides, which can't grow in these cycles, so the growth of metallic Co is probably false. With no Hubbard U, rev-vdW-DF2 forms CoO from its elements with a static energy of -1.58 eV, 32% less in size than r²SCAN+rVV10's -2.33, so it may miss an oxide. As the precursor lands, a ligand already lets go of much of its hold on the metal, so its binding includes that, and its first barriers aren't those of the whole molecule. Whether a search finds such a form is partly chance, and can make similar precursors' binding differ by over 2 eV. The precursor's carbon has no sink in the model's main runs, so any that stays shuts the face, and limits the growth by assumption. A lack of deposition by the precursor alone, or a window's upper end, is therefore no sign that it's stable. In the other limit, if its carbon can also become graphite with no barrier, which may be too easy, the precursor alone first goes on depositing at 375 °C in rev-vdW-DF2. Only bare C atoms and chains become graphite, so any other fragments can jam the face, and delay that by over 100 K. CoO leaves as fast as its vapour pressure in the model allows at 650 °C in RPBE. That rate is an upper bound, and the pressure can be several powers of ten off, so any etching, onset or end of growth there is unsure. Each functional takes free Co(iPr-amd)2 at its own lowest spin, with 1 unpaired electron in rev-vdW-DF2, but 3 in r²SCAN+rVV10 and 3 in RPBE. On the face they all began from rev-vdW-DF2's spin, so one that favours another may bind it too weakly, by up to several tenths of an eV. Near or below the simulated amounts of C*, DFT's layers rebuild the face or react, so their saturation is unsure, and a real face may go on reacting.", "rev-vdW-DF2": 623.0, "r²SCAN+rVV10": 598.0, "optB88-vdW": 623.0}, {"member": "Co(tmeda)Cl2", "note": "None up to 923 K in rev-vdW-DF2, r²SCAN+rVV10, optB88-vdW and RPBE. With no Hubbard U, rev-vdW-DF2 forms CoO from its elements with a static energy of -1.58 eV, 32% less in size than r²SCAN+rVV10's -2.33, so it may miss an oxide. The precursor's carbon has no sink in the model's main runs, so any that stays shuts the face, and limits the growth by assumption. A lack of deposition by the precursor alone, or a window's upper end, is therefore no sign that it's stable. In the other limit, if its carbon can also become graphite with no barrier, which may be too easy, the precursor alone still stops up to 650 °C in rev-vdW-DF2. Other residues, or fragments that don't reach bare C, can still shut the face, so that is no sign of stability either. CoO leaves as fast as its vapour pressure in the model allows at 650 °C in RPBE. That rate is an upper bound, and the pressure can be several powers of ten off, so any etching, onset or end of growth there is unsure."}, {"member": "Co2(CO)8", "note": "Perhaps lower in rev-vdW-DF2, r²SCAN+rVV10, optB88-vdW and RPBE. With shared crowding, 898 K. At 50 °C rev-vdW-DF2 favours solid Co3O4 after O3, by 0.99 eV an atom. The model keeps such atoms on top, for another dose to remove, so a real film may be less pure, or that solid. With O2 or O3 alone, all 12 checked published processes of Co, Cu, Ni and W gave oxides, which can't grow in these cycles, so the growth of metallic Co is probably false. With no Hubbard U, rev-vdW-DF2 forms CoO from its elements with a static energy of -1.58 eV, 32% less in size than r²SCAN+rVV10's -2.33, so it may miss an oxide. The precursor's carbon has no sink in the model's main runs, so any that stays shuts the face, and limits the growth by assumption. A lack of deposition by the precursor alone, or a window's upper end, is therefore no sign that it's stable. In the other limit, if its carbon can also become graphite with no barrier, which may be too easy, the precursor alone first goes on depositing at 50 °C in rev-vdW-DF2. Only bare C atoms and chains become graphite, so any other fragments can jam the face, and delay that by over 100 K. CoO leaves as fast as its vapour pressure in the model allows at 650 °C in RPBE. That rate is an upper bound, and the pressure can be several powers of ten off, so any etching, onset or end of growth there is unsure.", "rev-vdW-DF2": 323.0, "r²SCAN+rVV10": 323.0, "optB88-vdW": 323.0, "RPBE": 323.0}, {"member": "CoCp(CO)2", "note": "With shared crowding, 923 K. The cycles already deposit from 498 K in r²SCAN+rVV10 (solid C) and 498 K in optB88-vdW (solid Co3O4), and only the favouring of that solid keeps this from counting. How much of it would form wasn't calculated. At 300 °C rev-vdW-DF2 favours solid C after CoCp(CO)2, by 0.99 eV an atom; and Co3O4 after O3, by 0.84 eV an atom. The model keeps such atoms on top, for another dose to remove, so a real film may be less pure, or that solid. With O2 or O3 alone, all 12 checked published processes of Co, Cu, Ni and W gave oxides, which can't grow in these cycles, so the growth of metallic Co is probably false. With no Hubbard U, rev-vdW-DF2 forms CoO from its elements with a static energy of -1.58 eV, 32% less in size than r²SCAN+rVV10's -2.33, so it may miss an oxide. The precursor's carbon has no sink in the model's main runs, so any that stays shuts the face, and limits the growth by assumption. A lack of deposition by the precursor alone, or a window's upper end, is therefore no sign that it's stable. In the other limit, if its carbon can also become graphite with no barrier, which may be too easy, the precursor alone first goes on depositing at 225 °C in rev-vdW-DF2. Only bare C atoms and chains become graphite, so any other fragments can jam the face, and delay that by over 100 K. CoO leaves as fast as its vapour pressure in the model allows at 650 °C in RPBE. That rate is an upper bound, and the pressure can be several powers of ten off, so any etching, onset or end of growth there is unsure. ", "r²SCAN+rVV10": 598.0, "optB88-vdW": 623.0, "RPBE": 623.0}, {"member": "CoCp2", "note": "None up to 923 K in RPBE. With shared crowding, none. The cycles already deposit from 498 K in rev-vdW-DF2 (solid Co3O4), 498 K in r²SCAN+rVV10 (solid Co3O4) and 523 K in optB88-vdW (solid Co3O4), and only the favouring of that solid keeps this from counting. How much of it would form wasn't calculated. At 350 °C rev-vdW-DF2 favours solid C after CoCp2, by 0.90 eV an atom; and Co3O4 after O3, by 0.81 eV an atom. The model keeps such atoms on top, for another dose to remove, so a real film may be less pure, or that solid. With O2 or O3 alone, all 12 checked published processes of Co, Cu, Ni and W gave oxides, which can't grow in these cycles, so the growth of metallic Co is probably false. With no Hubbard U, rev-vdW-DF2 forms CoO from its elements with a static energy of -1.58 eV, 32% less in size than r²SCAN+rVV10's -2.33, so it may miss an oxide. The precursor's carbon has no sink in the model's main runs, so any that stays shuts the face, and limits the growth by assumption. A lack of deposition by the precursor alone, or a window's upper end, is therefore no sign that it's stable. In the other limit, if its carbon can also become graphite with no barrier, which may be too easy, the precursor alone first goes on depositing at 200 °C in rev-vdW-DF2. Only bare C atoms and chains become graphite, so any other fragments can jam the face, and delay that by over 100 K. CoO leaves as fast as its vapour pressure in the model allows at 650 °C in RPBE. That rate is an upper bound, and the pressure can be several powers of ten off, so any etching, onset or end of growth there is unsure.", "rev-vdW-DF2": 548.0, "r²SCAN+rVV10": 648.0, "optB88-vdW": 598.0}, {"member": "CoH(PF3)4", "note": "None up to 923 K in rev-vdW-DF2, r²SCAN+rVV10, optB88-vdW and RPBE. How much of it would form wasn't calculated. With O2 or O3 alone, all 12 checked published processes of Co, Cu, Ni and W gave oxides, which can't grow in these cycles, so the growth of metallic Co is probably false. With no Hubbard U, rev-vdW-DF2 forms CoO from its elements with a static energy of -1.58 eV, 32% less in size than r²SCAN+rVV10's -2.33, so it may miss an oxide. CoO leaves as fast as its vapour pressure in the model allows at 650 °C in RPBE. That rate is an upper bound, and the pressure can be several powers of ten off, so any etching, onset or end of growth there is unsure."}]}, {"quantity": "the lowest temperature at which the precursor by itself goes on depositing its metal, or a carbide, nitride, oxide or phosphide of it, in K", "methods_and_checks": ["Our own mean-field simulations of thermal ALD on one face of the film, every 25 °C from 50 to 650 °C, with rate constants from plane-wave DFT: rev-vdW-DF2's structures and vibrations, and each functional's single points. Doses are 10 Pa of the precursor for 2 s and 100 Pa of each co-reactant for 10 s. optB88-vdW is close kin to rev-vdW-DF2, and RPBE has no dispersion, which can give a molecule a false barrier to landing. The model has only the film's own surface and buries free carbon only where a quantity says so, so it can miss the decomposition that ends a real window. It assumes that by-products never return, so that an uphill cycle can run, that a dose of Si or B limits itself, and that just one layer of a compound film can react in a cycle, and mixes freely. It also assumes that H and a co-reactant's own species don't crowd the precursor's, though in DFT's layers they do. Many windows rest on that, so a note gives rev-vdW-DF2's value with shared crowding where it differs. Each cycle has its own list of steps, whose choice can change a carbon-bearing precursor's growth hundreds of times, and decide whether there is any. A full layer can jam, since a step's products need their whole size in it, which can give a false lack of growth. Growth can be very sensitive to those sizes: making one residue 7% smaller cut one cycle's a hundredfold, and giving fragments that differ only in H their own sizes, in place of one, moved some onsets by over 200 K, in several functionals alike. Growth counts as the film's where it's near its composition, the precursor doesn't go on depositing with its residues, and no one foreign solid stays favoured, with over one atom a nm² of its foreign elements on the face, through all the doses (in unlimited growth, the precursor's) of the last cycle, or of most of the last ones where they swing. One usually is after some dose, so a real film may be impure. Growth doesn't count as self-limited where a longer dose of the precursor, or of a co-reactant with Al or Zn, was found to raise the deposit steeply, to several layers. All four functionals put every checked deposition from a halide, a carbonyl or RuO4 too far uphill, by about half of its enthalpy's mean size, so a lack of growth, or etching, may be false even where they agree. This model missed our pass mark against published processes (70% of each outcome right, and temperatures within 50 K, better than guessing their median and 75% in order). So did an earlier version, whose cases guided its changes. It ran at its own doses, on flat faces, and is fitted to no case, but wasn't built blind to any. Growth counted, self-limited or not, at any temperature that the paper tried, unless one foreign solid stayed favoured. The figures are rev-vdW-DF2's. Its new cases are too few for a pass. Of 6 processes that grew the metal, it grew it in 3, but all of those are just old cases with one more dose. In 6 that grew an oxide or a nitride, it grew no metal, but nothing else either. For 7 precursors, its temperatures of decomposition were a mean 219 K from the published ones (42% of the absolute temperature; +162 K with its sign), or 120 K (23%; +40 K) if their carbon can become graphite, against 85 K for guessing their median. Many of the published ones are only upper bounds, and one is disputed. On the old cases, which are no test of the changes, it grew the metal in 19 of the 24 that did (RPBE in 4, and rev-vdW-DF2 in 2 if every adsorbate crowds every other), and wrongly in 3 of the 11 that didn't. It was off by 78 K (16%; +58 K) in 18 lowest reported temperatures of growth, against 47 K for guessing, and by 267 K (50%; +255 K) in 8 of decomposition, or 126 K (24%; +37 K) with graphite, against 86 K. Temperatures outside 50 to 650 °C count as those ends, and without graphite 9 of the 15 precursors didn't decompose below 650 °C. Most of the processes that grew the metal burn the ligands of Ru, Rh or Ir, and none confirms the model's growth from a chloride, or of a silicide or an aluminide. The model also missed our pass mark on published processes for Co, Cu, Ni, Pt, W and four nitrides, with no silicide or aluminide among them. They were listed beforehand, but the model was then changed after runs on closely related cycles, and a few weren't calculated. In rev-vdW-DF2 it grew the metal in 13 of 15 that did (7 if every adsorbate crowds every other, and 4 in RPBE), though two of those were only a Cu precursor's own decomposition. The count stayed at 13 until more of nitrogen's steps were added, which made it 14, but that came after these results had been seen, so the gain is no test. It grew the metal in just 2 of 12 more that had been set aside as poorer tests. It grew a conducting nitride in 2 of 10 that did, and only from 450 °C. Of 28 that gave an oxide, another nitride or nothing, it wrongly grew the conductor in 11 (4 with that crowding), and nothing in 14. With O₂ or O₃ as the only co-reactant, all 12 processes of Co, Cu, Ni and W really gave oxides, but it gave the metal in 7. It was off by a mean 122 K (23% of the absolute temperature; +89 K with its sign) in 11 lowest reported temperatures of growth, most of all on the nitrides, against 79 K for guessing their median. In 11 temperatures of decomposition, many only bounds and none on Cu or Ni, it was off by 264 K (51%; +264 K), or 135 K (26%; +84 K) with graphite, against 66 K. Those figures count as 650 °C the 2 that didn't grow below that, and the 7 that didn't decompose (1 with graphite)."], "members": [{"member": "Co(CH2CHCH2)(CO)3", "note": "No temperature can be given in rev-vdW-DF2, optB88-vdW and RPBE. With shared crowding, 748 K. With no Hubbard U, rev-vdW-DF2 forms CoO from its elements with a static energy of -1.58 eV, 32% less in size than r²SCAN+rVV10's -2.33, so it may miss an oxide. The precursor's carbon has no sink in the model's main runs, so any that stays shuts the face, and limits the growth by assumption. A lack of deposition by the precursor alone, or a window's upper end, is therefore no sign that it's stable. In the other limit, if its carbon can also become graphite with no barrier, which may be too easy, the precursor alone first goes on depositing at 100 °C in rev-vdW-DF2. Only bare C atoms and chains become graphite, so any other fragments can jam the face, and delay that by over 100 K. Near or below the simulated amounts of C*, DFT's layers rebuild the face or react, so their saturation is unsure, and a real face may go on reacting."}, {"member": "Co(CO)3(NO)", "note": "No temperature can be given in RPBE. With no Hubbard U, rev-vdW-DF2 forms CoO from its elements with a static energy of -1.58 eV, 32% less in size than r²SCAN+rVV10's -2.33, so it may miss an oxide. The precursor's carbon has no sink in the model's main runs, so any that stays shuts the face, and limits the growth by assumption. A lack of deposition by the precursor alone, or a window's upper end, is therefore no sign that it's stable. In the other limit, if its carbon can also become graphite with no barrier, which may be too easy, the precursor alone first goes on depositing at 225 °C in rev-vdW-DF2. Only bare C atoms and chains become graphite, so any other fragments can jam the face, and delay that by over 100 K.", "rev-vdW-DF2": 498.0, "r²SCAN+rVV10": 448.0, "optB88-vdW": 498.0}, {"member": "Co(EtCp)2", "note": "No temperature can be given in rev-vdW-DF2, r²SCAN+rVV10, optB88-vdW and RPBE. The precursor's carbon has no sink in the model's main runs, so any that stays shuts the face, and limits the growth by assumption. A lack of deposition by the precursor alone, or a window's upper end, is therefore no sign that it's stable. In the other limit, if its carbon can also become graphite with no barrier, which may be too easy, the precursor alone first goes on depositing at 200 °C in rev-vdW-DF2. Only bare C atoms and chains become graphite, so any other fragments can jam the face, and delay that by over 100 K. Near or below the simulated amounts of C*, DFT's layers rebuild the face or react, so their saturation is unsure, and a real face may go on reacting."}, {"member": "Co(Me-amd)2", "note": "No temperature can be given in rev-vdW-DF2, r²SCAN+rVV10, optB88-vdW and RPBE. The precursor's carbon has no sink in the model's main runs, so any that stays shuts the face, and limits the growth by assumption. A lack of deposition by the precursor alone, or a window's upper end, is therefore no sign that it's stable. In the other limit, if its carbon can also become graphite with no barrier, which may be too easy, the precursor alone first goes on depositing at 250 °C in rev-vdW-DF2. Only bare C atoms and chains become graphite, so any other fragments can jam the face, and delay that by over 100 K. Each functional takes free Co(Me-amd)2 at its own lowest spin, with 1 unpaired electron in rev-vdW-DF2, but 3 in r²SCAN+rVV10. On the face they all began from rev-vdW-DF2's spin, so one that favours another may bind it too weakly, by up to several tenths of an eV. Near or below the simulated amounts of C*, DFT's layers rebuild the face or react, so their saturation is unsure, and a real face may go on reacting."}, {"member": "Co(acac)2", "note": "No temperature can be given in rev-vdW-DF2, r²SCAN+rVV10, optB88-vdW and RPBE. With no Hubbard U, rev-vdW-DF2 forms CoO from its elements with a static energy of -1.58 eV, 32% less in size than r²SCAN+rVV10's -2.33, so it may miss an oxide. The precursor's carbon has no sink in the model's main runs, so any that stays shuts the face, and limits the growth by assumption. A lack of deposition by the precursor alone, or a window's upper end, is therefore no sign that it's stable. In the other limit, if its carbon can also become graphite with no barrier, which may be too easy, the precursor alone first goes on depositing at 150 °C in rev-vdW-DF2. Only bare C atoms and chains become graphite, so any other fragments can jam the face, and delay that by over 100 K. Each functional takes free Co(acac)2 at its own lowest spin, with 1 unpaired electron in rev-vdW-DF2, but 3 in r²SCAN+rVV10. On the face they all began from rev-vdW-DF2's spin, so one that favours another may bind it too weakly, by up to several tenths of an eV. Near or below the simulated amounts of C*, DFT's layers rebuild the face or react, so their saturation is unsure, and a real face may go on reacting."}, {"member": "Co(acac)3", "note": "No temperature can be given in rev-vdW-DF2, r²SCAN+rVV10, optB88-vdW and RPBE. With no Hubbard U, rev-vdW-DF2 forms CoO from its elements with a static energy of -1.58 eV, 32% less in size than r²SCAN+rVV10's -2.33, so it may miss an oxide. As the precursor lands, a ligand already lets go of much of its hold on the metal, so its binding includes that, and its first barriers aren't those of the whole molecule. Whether a search finds such a form is partly chance, and can make similar precursors' binding differ by over 2 eV. The precursor's carbon has no sink in the model's main runs, so any that stays shuts the face, and limits the growth by assumption. A lack of deposition by the precursor alone, or a window's upper end, is therefore no sign that it's stable. In the other limit, if its carbon can also become graphite with no barrier, which may be too easy, the precursor alone first goes on depositing at 175 °C in rev-vdW-DF2. Only bare C atoms and chains become graphite, so any other fragments can jam the face, and delay that by over 100 K. Near or below the simulated amounts of C*, DFT's layers rebuild the face or react, so their saturation is unsure, and a real face may go on reacting."}, {"member": "Co(iPr-amd)2", "note": "No temperature can be given in rev-vdW-DF2, r²SCAN+rVV10, optB88-vdW and RPBE. As the precursor lands, a ligand already lets go of much of its hold on the metal, so its binding includes that, and its first barriers aren't those of the whole molecule. Whether a search finds such a form is partly chance, and can make similar precursors' binding differ by over 2 eV. The precursor's carbon has no sink in the model's main runs, so any that stays shuts the face, and limits the growth by assumption. A lack of deposition by the precursor alone, or a window's upper end, is therefore no sign that it's stable. In the other limit, if its carbon can also become graphite with no barrier, which may be too easy, the precursor alone first goes on depositing at 375 °C in rev-vdW-DF2. Only bare C atoms and chains become graphite, so any other fragments can jam the face, and delay that by over 100 K. Each functional takes free Co(iPr-amd)2 at its own lowest spin, with 1 unpaired electron in rev-vdW-DF2, but 3 in r²SCAN+rVV10 and 3 in RPBE. On the face they all began from rev-vdW-DF2's spin, so one that favours another may bind it too weakly, by up to several tenths of an eV. Near or below the simulated amounts of C*, DFT's layers rebuild the face or react, so their saturation is unsure, and a real face may go on reacting."}, {"member": "Co(tmeda)Cl2", "note": "No temperature can be given in rev-vdW-DF2, r²SCAN+rVV10, optB88-vdW and RPBE. The precursor's carbon has no sink in the model's main runs, so any that stays shuts the face, and limits the growth by assumption. A lack of deposition by the precursor alone, or a window's upper end, is therefore no sign that it's stable. In the other limit, if its carbon can also become graphite with no barrier, which may be too easy, the precursor alone still stops up to 650 °C in rev-vdW-DF2. Other residues, or fragments that don't reach bare C, can still shut the face, so that is no sign of stability either."}, {"member": "Co2(CO)8", "note": "Perhaps lower in rev-vdW-DF2, r²SCAN+rVV10, optB88-vdW and RPBE. With no Hubbard U, rev-vdW-DF2 forms CoO from its elements with a static energy of -1.58 eV, 32% less in size than r²SCAN+rVV10's -2.33, so it may miss an oxide. The precursor's carbon has no sink in the model's main runs, so any that stays shuts the face, and limits the growth by assumption. A lack of deposition by the precursor alone, or a window's upper end, is therefore no sign that it's stable. In the other limit, if its carbon can also become graphite with no barrier, which may be too easy, the precursor alone first goes on depositing at 50 °C in rev-vdW-DF2. Only bare C atoms and chains become graphite, so any other fragments can jam the face, and delay that by over 100 K.", "rev-vdW-DF2": 323.0, "r²SCAN+rVV10": 323.0, "optB88-vdW": 323.0, "RPBE": 323.0}, {"member": "CoCp(CO)2", "note": "No temperature can be given in rev-vdW-DF2, r²SCAN+rVV10, optB88-vdW and RPBE. With no Hubbard U, rev-vdW-DF2 forms CoO from its elements with a static energy of -1.58 eV, 32% less in size than r²SCAN+rVV10's -2.33, so it may miss an oxide. The precursor's carbon has no sink in the model's main runs, so any that stays shuts the face, and limits the growth by assumption. A lack of deposition by the precursor alone, or a window's upper end, is therefore no sign that it's stable. In the other limit, if its carbon can also become graphite with no barrier, which may be too easy, the precursor alone first goes on depositing at 225 °C in rev-vdW-DF2. Only bare C atoms and chains become graphite, so any other fragments can jam the face, and delay that by over 100 K."}, {"member": "CoCp2", "note": "No temperature can be given in rev-vdW-DF2, r²SCAN+rVV10, optB88-vdW and RPBE. The precursor's carbon has no sink in the model's main runs, so any that stays shuts the face, and limits the growth by assumption. A lack of deposition by the precursor alone, or a window's upper end, is therefore no sign that it's stable. In the other limit, if its carbon can also become graphite with no barrier, which may be too easy, the precursor alone first goes on depositing at 200 °C in rev-vdW-DF2. Only bare C atoms and chains become graphite, so any other fragments can jam the face, and delay that by over 100 K."}, {"member": "CoH(PF3)4", "note": "None up to 923 K in RPBE. Perhaps lower in optB88-vdW.", "rev-vdW-DF2": 348.0, "r²SCAN+rVV10": 573.0, "optB88-vdW": 323.0}]}, {"quantity": "the lowest temperature at which one dose of the precursor by itself leaves a C atom a nm² in broken ligands, in K", "methods_and_checks": ["Our own mean-field simulations of thermal ALD on one face of the film, every 25 °C from 50 to 650 °C, with rate constants from plane-wave DFT: rev-vdW-DF2's structures and vibrations, and each functional's single points. Doses are 10 Pa of the precursor for 2 s and 100 Pa of each co-reactant for 10 s. optB88-vdW is close kin to rev-vdW-DF2, and RPBE has no dispersion, which can give a molecule a false barrier to landing. The model has only the film's own surface and buries free carbon only where a quantity says so, so it can miss the decomposition that ends a real window. It assumes that by-products never return, so that an uphill cycle can run, that a dose of Si or B limits itself, and that just one layer of a compound film can react in a cycle, and mixes freely. It also assumes that H and a co-reactant's own species don't crowd the precursor's, though in DFT's layers they do. Many windows rest on that, so a note gives rev-vdW-DF2's value with shared crowding where it differs. Each cycle has its own list of steps, whose choice can change a carbon-bearing precursor's growth hundreds of times, and decide whether there is any. A full layer can jam, since a step's products need their whole size in it, which can give a false lack of growth. Growth can be very sensitive to those sizes: making one residue 7% smaller cut one cycle's a hundredfold, and giving fragments that differ only in H their own sizes, in place of one, moved some onsets by over 200 K, in several functionals alike. Growth counts as the film's where it's near its composition, the precursor doesn't go on depositing with its residues, and no one foreign solid stays favoured, with over one atom a nm² of its foreign elements on the face, through all the doses (in unlimited growth, the precursor's) of the last cycle, or of most of the last ones where they swing. One usually is after some dose, so a real film may be impure. Growth doesn't count as self-limited where a longer dose of the precursor, or of a co-reactant with Al or Zn, was found to raise the deposit steeply, to several layers. All four functionals put every checked deposition from a halide, a carbonyl or RuO4 too far uphill, by about half of its enthalpy's mean size, so a lack of growth, or etching, may be false even where they agree. This model missed our pass mark against published processes (70% of each outcome right, and temperatures within 50 K, better than guessing their median and 75% in order). So did an earlier version, whose cases guided its changes. It ran at its own doses, on flat faces, and is fitted to no case, but wasn't built blind to any. Growth counted, self-limited or not, at any temperature that the paper tried, unless one foreign solid stayed favoured. The figures are rev-vdW-DF2's. Its new cases are too few for a pass. Of 6 processes that grew the metal, it grew it in 3, but all of those are just old cases with one more dose. In 6 that grew an oxide or a nitride, it grew no metal, but nothing else either. For 7 precursors, its temperatures of decomposition were a mean 219 K from the published ones (42% of the absolute temperature; +162 K with its sign), or 120 K (23%; +40 K) if their carbon can become graphite, against 85 K for guessing their median. Many of the published ones are only upper bounds, and one is disputed. On the old cases, which are no test of the changes, it grew the metal in 19 of the 24 that did (RPBE in 4, and rev-vdW-DF2 in 2 if every adsorbate crowds every other), and wrongly in 3 of the 11 that didn't. It was off by 78 K (16%; +58 K) in 18 lowest reported temperatures of growth, against 47 K for guessing, and by 267 K (50%; +255 K) in 8 of decomposition, or 126 K (24%; +37 K) with graphite, against 86 K. Temperatures outside 50 to 650 °C count as those ends, and without graphite 9 of the 15 precursors didn't decompose below 650 °C. Most of the processes that grew the metal burn the ligands of Ru, Rh or Ir, and none confirms the model's growth from a chloride, or of a silicide or an aluminide. The model also missed our pass mark on published processes for Co, Cu, Ni, Pt, W and four nitrides, with no silicide or aluminide among them. They were listed beforehand, but the model was then changed after runs on closely related cycles, and a few weren't calculated. In rev-vdW-DF2 it grew the metal in 13 of 15 that did (7 if every adsorbate crowds every other, and 4 in RPBE), though two of those were only a Cu precursor's own decomposition. The count stayed at 13 until more of nitrogen's steps were added, which made it 14, but that came after these results had been seen, so the gain is no test. It grew the metal in just 2 of 12 more that had been set aside as poorer tests. It grew a conducting nitride in 2 of 10 that did, and only from 450 °C. Of 28 that gave an oxide, another nitride or nothing, it wrongly grew the conductor in 11 (4 with that crowding), and nothing in 14. With O₂ or O₃ as the only co-reactant, all 12 processes of Co, Cu, Ni and W really gave oxides, but it gave the metal in 7. It was off by a mean 122 K (23% of the absolute temperature; +89 K with its sign) in 11 lowest reported temperatures of growth, most of all on the nitrides, against 79 K for guessing their median. In 11 temperatures of decomposition, many only bounds and none on Cu or Ni, it was off by 264 K (51%; +264 K), or 135 K (26%; +84 K) with graphite, against 66 K. Those figures count as 650 °C the 2 that didn't grow below that, and the 7 that didn't decompose (1 with graphite)."], "members": [{"member": "Co(CH2CHCH2)(CO)3", "note": "Perhaps lower in rev-vdW-DF2, r²SCAN+rVV10, optB88-vdW and RPBE. With no Hubbard U, rev-vdW-DF2 forms CoO from its elements with a static energy of -1.58 eV, 32% less in size than r²SCAN+rVV10's -2.33, so it may miss an oxide. The precursor's carbon has no sink in the model's main runs, so any that stays shuts the face, and limits the growth by assumption. A lack of deposition by the precursor alone, or a window's upper end, is therefore no sign that it's stable. In the other limit, if its carbon can also become graphite with no barrier, which may be too easy, the precursor alone first goes on depositing at 100 °C in rev-vdW-DF2. Only bare C atoms and chains become graphite, so any other fragments can jam the face, and delay that by over 100 K. Near or below the simulated amounts of C*, DFT's layers rebuild the face or react, so their saturation is unsure, and a real face may go on reacting.", "rev-vdW-DF2": 323.0, "r²SCAN+rVV10": 323.0, "optB88-vdW": 323.0, "RPBE": 323.0}, {"member": "Co(CO)3(NO)", "note": "None up to 923 K in rev-vdW-DF2, r²SCAN+rVV10, optB88-vdW and RPBE. In optB88-vdW it may lie at a temperature above 673 K whose equations couldn't be integrated. With no Hubbard U, rev-vdW-DF2 forms CoO from its elements with a static energy of -1.58 eV, 32% less in size than r²SCAN+rVV10's -2.33, so it may miss an oxide. The precursor's carbon has no sink in the model's main runs, so any that stays shuts the face, and limits the growth by assumption. A lack of deposition by the precursor alone, or a window's upper end, is therefore no sign that it's stable. In the other limit, if its carbon can also become graphite with no barrier, which may be too easy, the precursor alone first goes on depositing at 225 °C in rev-vdW-DF2. Only bare C atoms and chains become graphite, so any other fragments can jam the face, and delay that by over 100 K."}, {"member": "Co(EtCp)2", "note": "None up to 923 K in RPBE. Perhaps lower in rev-vdW-DF2, r²SCAN+rVV10 and optB88-vdW. The precursor's carbon has no sink in the model's main runs, so any that stays shuts the face, and limits the growth by assumption. A lack of deposition by the precursor alone, or a window's upper end, is therefore no sign that it's stable. In the other limit, if its carbon can also become graphite with no barrier, which may be too easy, the precursor alone first goes on depositing at 200 °C in rev-vdW-DF2. Only bare C atoms and chains become graphite, so any other fragments can jam the face, and delay that by over 100 K. Near or below the simulated amounts of C*, DFT's layers rebuild the face or react, so their saturation is unsure, and a real face may go on reacting.", "rev-vdW-DF2": 323.0, "r²SCAN+rVV10": 323.0, "optB88-vdW": 323.0}, {"member": "Co(Me-amd)2", "note": "None up to 923 K in RPBE. Perhaps lower in rev-vdW-DF2, r²SCAN+rVV10 and optB88-vdW. The precursor's carbon has no sink in the model's main runs, so any that stays shuts the face, and limits the growth by assumption. A lack of deposition by the precursor alone, or a window's upper end, is therefore no sign that it's stable. In the other limit, if its carbon can also become graphite with no barrier, which may be too easy, the precursor alone first goes on depositing at 250 °C in rev-vdW-DF2. Only bare C atoms and chains become graphite, so any other fragments can jam the face, and delay that by over 100 K. Each functional takes free Co(Me-amd)2 at its own lowest spin, with 1 unpaired electron in rev-vdW-DF2, but 3 in r²SCAN+rVV10. On the face they all began from rev-vdW-DF2's spin, so one that favours another may bind it too weakly, by up to several tenths of an eV. Near or below the simulated amounts of C*, DFT's layers rebuild the face or react, so their saturation is unsure, and a real face may go on reacting.", "rev-vdW-DF2": 323.0, "r²SCAN+rVV10": 323.0, "optB88-vdW": 323.0}, {"member": "Co(acac)2", "note": "None up to 923 K in RPBE. Perhaps lower in rev-vdW-DF2, r²SCAN+rVV10 and optB88-vdW. With no Hubbard U, rev-vdW-DF2 forms CoO from its elements with a static energy of -1.58 eV, 32% less in size than r²SCAN+rVV10's -2.33, so it may miss an oxide. The precursor's carbon has no sink in the model's main runs, so any that stays shuts the face, and limits the growth by assumption. A lack of deposition by the precursor alone, or a window's upper end, is therefore no sign that it's stable. In the other limit, if its carbon can also become graphite with no barrier, which may be too easy, the precursor alone first goes on depositing at 150 °C in rev-vdW-DF2. Only bare C atoms and chains become graphite, so any other fragments can jam the face, and delay that by over 100 K. Each functional takes free Co(acac)2 at its own lowest spin, with 1 unpaired electron in rev-vdW-DF2, but 3 in r²SCAN+rVV10. On the face they all began from rev-vdW-DF2's spin, so one that favours another may bind it too weakly, by up to several tenths of an eV. Near or below the simulated amounts of C*, DFT's layers rebuild the face or react, so their saturation is unsure, and a real face may go on reacting.", "rev-vdW-DF2": 323.0, "r²SCAN+rVV10": 323.0, "optB88-vdW": 323.0}, {"member": "Co(acac)3", "note": "None up to 923 K in RPBE. Perhaps lower in rev-vdW-DF2, r²SCAN+rVV10 and optB88-vdW. With no Hubbard U, rev-vdW-DF2 forms CoO from its elements with a static energy of -1.58 eV, 32% less in size than r²SCAN+rVV10's -2.33, so it may miss an oxide. As the precursor lands, a ligand already lets go of much of its hold on the metal, so its binding includes that, and its first barriers aren't those of the whole molecule. Whether a search finds such a form is partly chance, and can make similar precursors' binding differ by over 2 eV. The precursor's carbon has no sink in the model's main runs, so any that stays shuts the face, and limits the growth by assumption. A lack of deposition by the precursor alone, or a window's upper end, is therefore no sign that it's stable. In the other limit, if its carbon can also become graphite with no barrier, which may be too easy, the precursor alone first goes on depositing at 175 °C in rev-vdW-DF2. Only bare C atoms and chains become graphite, so any other fragments can jam the face, and delay that by over 100 K. Near or below the simulated amounts of C*, DFT's layers rebuild the face or react, so their saturation is unsure, and a real face may go on reacting.", "rev-vdW-DF2": 323.0, "r²SCAN+rVV10": 323.0, "optB88-vdW": 323.0}, {"member": "Co(iPr-amd)2", "note": "None up to 923 K in RPBE. Perhaps lower in rev-vdW-DF2, r²SCAN+rVV10 and optB88-vdW. As the precursor lands, a ligand already lets go of much of its hold on the metal, so its binding includes that, and its first barriers aren't those of the whole molecule. Whether a search finds such a form is partly chance, and can make similar precursors' binding differ by over 2 eV. The precursor's carbon has no sink in the model's main runs, so any that stays shuts the face, and limits the growth by assumption. A lack of deposition by the precursor alone, or a window's upper end, is therefore no sign that it's stable. In the other limit, if its carbon can also become graphite with no barrier, which may be too easy, the precursor alone first goes on depositing at 375 °C in rev-vdW-DF2. Only bare C atoms and chains become graphite, so any other fragments can jam the face, and delay that by over 100 K. Each functional takes free Co(iPr-amd)2 at its own lowest spin, with 1 unpaired electron in rev-vdW-DF2, but 3 in r²SCAN+rVV10 and 3 in RPBE. On the face they all began from rev-vdW-DF2's spin, so one that favours another may bind it too weakly, by up to several tenths of an eV. Near or below the simulated amounts of C*, DFT's layers rebuild the face or react, so their saturation is unsure, and a real face may go on reacting.", "rev-vdW-DF2": 323.0, "r²SCAN+rVV10": 323.0, "optB88-vdW": 323.0}, {"member": "Co(tmeda)Cl2", "note": "None up to 923 K in RPBE. The precursor's carbon has no sink in the model's main runs, so any that stays shuts the face, and limits the growth by assumption. A lack of deposition by the precursor alone, or a window's upper end, is therefore no sign that it's stable. In the other limit, if its carbon can also become graphite with no barrier, which may be too easy, the precursor alone still stops up to 650 °C in rev-vdW-DF2. Other residues, or fragments that don't reach bare C, can still shut the face, so that is no sign of stability either.", "r²SCAN+rVV10": 498.0}, {"member": "Co2(CO)8", "note": "None up to 923 K in rev-vdW-DF2, r²SCAN+rVV10, optB88-vdW and RPBE. With no Hubbard U, rev-vdW-DF2 forms CoO from its elements with a static energy of -1.58 eV, 32% less in size than r²SCAN+rVV10's -2.33, so it may miss an oxide. The precursor's carbon has no sink in the model's main runs, so any that stays shuts the face, and limits the growth by assumption. A lack of deposition by the precursor alone, or a window's upper end, is therefore no sign that it's stable. In the other limit, if its carbon can also become graphite with no barrier, which may be too easy, the precursor alone first goes on depositing at 50 °C in rev-vdW-DF2. Only bare C atoms and chains become graphite, so any other fragments can jam the face, and delay that by over 100 K."}, {"member": "CoCp(CO)2", "note": "Perhaps lower in rev-vdW-DF2, r²SCAN+rVV10 and optB88-vdW. With no Hubbard U, rev-vdW-DF2 forms CoO from its elements with a static energy of -1.58 eV, 32% less in size than r²SCAN+rVV10's -2.33, so it may miss an oxide. The precursor's carbon has no sink in the model's main runs, so any that stays shuts the face, and limits the growth by assumption. A lack of deposition by the precursor alone, or a window's upper end, is therefore no sign that it's stable. In the other limit, if its carbon can also become graphite with no barrier, which may be too easy, the precursor alone first goes on depositing at 225 °C in rev-vdW-DF2. Only bare C atoms and chains become graphite, so any other fragments can jam the face, and delay that by over 100 K.", "rev-vdW-DF2": 323.0, "r²SCAN+rVV10": 323.0, "optB88-vdW": 323.0, "RPBE": 423.0}, {"member": "CoCp2", "note": "None up to 923 K in RPBE. Perhaps lower in rev-vdW-DF2, r²SCAN+rVV10 and optB88-vdW. The precursor's carbon has no sink in the model's main runs, so any that stays shuts the face, and limits the growth by assumption. A lack of deposition by the precursor alone, or a window's upper end, is therefore no sign that it's stable. In the other limit, if its carbon can also become graphite with no barrier, which may be too easy, the precursor alone first goes on depositing at 200 °C in rev-vdW-DF2. Only bare C atoms and chains become graphite, so any other fragments can jam the face, and delay that by over 100 K.", "rev-vdW-DF2": 323.0, "r²SCAN+rVV10": 323.0, "optB88-vdW": 323.0}]}, {"quantity": "the lowest temperature at which the precursor by itself goes on depositing if its carbon can also become graphite with no barrier, in K", "methods_and_checks": ["Our own mean-field simulations of thermal ALD on one face of the film, every 25 °C from 50 to 650 °C, with rate constants from plane-wave DFT: rev-vdW-DF2's structures and vibrations, and each functional's single points. Doses are 10 Pa of the precursor for 2 s and 100 Pa of each co-reactant for 10 s. optB88-vdW is close kin to rev-vdW-DF2, and RPBE has no dispersion, which can give a molecule a false barrier to landing. The model has only the film's own surface and buries free carbon only where a quantity says so, so it can miss the decomposition that ends a real window. It assumes that by-products never return, so that an uphill cycle can run, that a dose of Si or B limits itself, and that just one layer of a compound film can react in a cycle, and mixes freely. It also assumes that H and a co-reactant's own species don't crowd the precursor's, though in DFT's layers they do. Many windows rest on that, so a note gives rev-vdW-DF2's value with shared crowding where it differs. Each cycle has its own list of steps, whose choice can change a carbon-bearing precursor's growth hundreds of times, and decide whether there is any. A full layer can jam, since a step's products need their whole size in it, which can give a false lack of growth. Growth can be very sensitive to those sizes: making one residue 7% smaller cut one cycle's a hundredfold, and giving fragments that differ only in H their own sizes, in place of one, moved some onsets by over 200 K, in several functionals alike. Growth counts as the film's where it's near its composition, the precursor doesn't go on depositing with its residues, and no one foreign solid stays favoured, with over one atom a nm² of its foreign elements on the face, through all the doses (in unlimited growth, the precursor's) of the last cycle, or of most of the last ones where they swing. One usually is after some dose, so a real film may be impure. Growth doesn't count as self-limited where a longer dose of the precursor, or of a co-reactant with Al or Zn, was found to raise the deposit steeply, to several layers. All four functionals put every checked deposition from a halide, a carbonyl or RuO4 too far uphill, by about half of its enthalpy's mean size, so a lack of growth, or etching, may be false even where they agree. This model missed our pass mark against published processes (70% of each outcome right, and temperatures within 50 K, better than guessing their median and 75% in order). So did an earlier version, whose cases guided its changes. It ran at its own doses, on flat faces, and is fitted to no case, but wasn't built blind to any. Growth counted, self-limited or not, at any temperature that the paper tried, unless one foreign solid stayed favoured. The figures are rev-vdW-DF2's. Its new cases are too few for a pass. Of 6 processes that grew the metal, it grew it in 3, but all of those are just old cases with one more dose. In 6 that grew an oxide or a nitride, it grew no metal, but nothing else either. For 7 precursors, its temperatures of decomposition were a mean 219 K from the published ones (42% of the absolute temperature; +162 K with its sign), or 120 K (23%; +40 K) if their carbon can become graphite, against 85 K for guessing their median. Many of the published ones are only upper bounds, and one is disputed. On the old cases, which are no test of the changes, it grew the metal in 19 of the 24 that did (RPBE in 4, and rev-vdW-DF2 in 2 if every adsorbate crowds every other), and wrongly in 3 of the 11 that didn't. It was off by 78 K (16%; +58 K) in 18 lowest reported temperatures of growth, against 47 K for guessing, and by 267 K (50%; +255 K) in 8 of decomposition, or 126 K (24%; +37 K) with graphite, against 86 K. Temperatures outside 50 to 650 °C count as those ends, and without graphite 9 of the 15 precursors didn't decompose below 650 °C. Most of the processes that grew the metal burn the ligands of Ru, Rh or Ir, and none confirms the model's growth from a chloride, or of a silicide or an aluminide. The model also missed our pass mark on published processes for Co, Cu, Ni, Pt, W and four nitrides, with no silicide or aluminide among them. They were listed beforehand, but the model was then changed after runs on closely related cycles, and a few weren't calculated. In rev-vdW-DF2 it grew the metal in 13 of 15 that did (7 if every adsorbate crowds every other, and 4 in RPBE), though two of those were only a Cu precursor's own decomposition. The count stayed at 13 until more of nitrogen's steps were added, which made it 14, but that came after these results had been seen, so the gain is no test. It grew the metal in just 2 of 12 more that had been set aside as poorer tests. It grew a conducting nitride in 2 of 10 that did, and only from 450 °C. Of 28 that gave an oxide, another nitride or nothing, it wrongly grew the conductor in 11 (4 with that crowding), and nothing in 14. With O₂ or O₃ as the only co-reactant, all 12 processes of Co, Cu, Ni and W really gave oxides, but it gave the metal in 7. It was off by a mean 122 K (23% of the absolute temperature; +89 K with its sign) in 11 lowest reported temperatures of growth, most of all on the nitrides, against 79 K for guessing their median. In 11 temperatures of decomposition, many only bounds and none on Cu or Ni, it was off by 264 K (51%; +264 K), or 135 K (26%; +84 K) with graphite, against 66 K. Those figures count as 650 °C the 2 that didn't grow below that, and the 7 that didn't decompose (1 with graphite)."], "members": [{"member": "Co(CH2CHCH2)(CO)3", "note": "With shared crowding, 423 K. With no Hubbard U, rev-vdW-DF2 forms CoO from its elements with a static energy of -1.58 eV, 32% less in size than r²SCAN+rVV10's -2.33, so it may miss an oxide. The precursor's carbon has no sink in the model's main runs, so any that stays shuts the face, and limits the growth by assumption. A lack of deposition by the precursor alone, or a window's upper end, is therefore no sign that it's stable. In the other limit, if its carbon can also become graphite with no barrier, which may be too easy, the precursor alone first goes on depositing at 100 °C in rev-vdW-DF2. Only bare C atoms and chains become graphite, so any other fragments can jam the face, and delay that by over 100 K. Near or below the simulated amounts of C*, DFT's layers rebuild the face or react, so their saturation is unsure, and a real face may go on reacting.", "rev-vdW-DF2": 373.0, "r²SCAN+rVV10": 423.0, "optB88-vdW": 398.0, "RPBE": 423.0}, {"member": "Co(CO)3(NO)", "note": "No temperature can be given in RPBE. With no Hubbard U, rev-vdW-DF2 forms CoO from its elements with a static energy of -1.58 eV, 32% less in size than r²SCAN+rVV10's -2.33, so it may miss an oxide. The precursor's carbon has no sink in the model's main runs, so any that stays shuts the face, and limits the growth by assumption. A lack of deposition by the precursor alone, or a window's upper end, is therefore no sign that it's stable. In the other limit, if its carbon can also become graphite with no barrier, which may be too easy, the precursor alone first goes on depositing at 225 °C in rev-vdW-DF2. Only bare C atoms and chains become graphite, so any other fragments can jam the face, and delay that by over 100 K.", "rev-vdW-DF2": 498.0, "r²SCAN+rVV10": 448.0, "optB88-vdW": 498.0}, {"member": "Co(EtCp)2", "note": "No temperature can be given in RPBE. With shared crowding, 498 K. The precursor's carbon has no sink in the model's main runs, so any that stays shuts the face, and limits the growth by assumption. A lack of deposition by the precursor alone, or a window's upper end, is therefore no sign that it's stable. In the other limit, if its carbon can also become graphite with no barrier, which may be too easy, the precursor alone first goes on depositing at 200 °C in rev-vdW-DF2. Only bare C atoms and chains become graphite, so any other fragments can jam the face, and delay that by over 100 K. Near or below the simulated amounts of C*, DFT's layers rebuild the face or react, so their saturation is unsure, and a real face may go on reacting."}, {"member": "Co(Me-amd)2", "note": "No temperature can be given in RPBE. The precursor's carbon has no sink in the model's main runs, so any that stays shuts the face, and limits the growth by assumption. A lack of deposition by the precursor alone, or a window's upper end, is therefore no sign that it's stable. In the other limit, if its carbon can also become graphite with no barrier, which may be too easy, the precursor alone first goes on depositing at 250 °C in rev-vdW-DF2. Only bare C atoms and chains become graphite, so any other fragments can jam the face, and delay that by over 100 K. Each functional takes free Co(Me-amd)2 at its own lowest spin, with 1 unpaired electron in rev-vdW-DF2, but 3 in r²SCAN+rVV10. On the face they all began from rev-vdW-DF2's spin, so one that favours another may bind it too weakly, by up to several tenths of an eV. Near or below the simulated amounts of C*, DFT's layers rebuild the face or react, so their saturation is unsure, and a real face may go on reacting.", "rev-vdW-DF2": 523.0, "r²SCAN+rVV10": 573.0, "optB88-vdW": 548.0}, {"member": "Co(acac)2", "note": "No temperature can be given in RPBE. With no Hubbard U, rev-vdW-DF2 forms CoO from its elements with a static energy of -1.58 eV, 32% less in size than r²SCAN+rVV10's -2.33, so it may miss an oxide. The precursor's carbon has no sink in the model's main runs, so any that stays shuts the face, and limits the growth by assumption. A lack of deposition by the precursor alone, or a window's upper end, is therefore no sign that it's stable. In the other limit, if its carbon can also become graphite with no barrier, which may be too easy, the precursor alone first goes on depositing at 150 °C in rev-vdW-DF2. Only bare C atoms and chains become graphite, so any other fragments can jam the face, and delay that by over 100 K. Each functional takes free Co(acac)2 at its own lowest spin, with 1 unpaired electron in rev-vdW-DF2, but 3 in r²SCAN+rVV10. On the face they all began from rev-vdW-DF2's spin, so one that favours another may bind it too weakly, by up to several tenths of an eV. Near or below the simulated amounts of C*, DFT's layers rebuild the face or react, so their saturation is unsure, and a real face may go on reacting.", "rev-vdW-DF2": 423.0, "optB88-vdW": 423.0}, {"member": "Co(acac)3", "note": "No temperature can be given in RPBE. With no Hubbard U, rev-vdW-DF2 forms CoO from its elements with a static energy of -1.58 eV, 32% less in size than r²SCAN+rVV10's -2.33, so it may miss an oxide. As the precursor lands, a ligand already lets go of much of its hold on the metal, so its binding includes that, and its first barriers aren't those of the whole molecule. Whether a search finds such a form is partly chance, and can make similar precursors' binding differ by over 2 eV. The precursor's carbon has no sink in the model's main runs, so any that stays shuts the face, and limits the growth by assumption. A lack of deposition by the precursor alone, or a window's upper end, is therefore no sign that it's stable. In the other limit, if its carbon can also become graphite with no barrier, which may be too easy, the precursor alone first goes on depositing at 175 °C in rev-vdW-DF2. Only bare C atoms and chains become graphite, so any other fragments can jam the face, and delay that by over 100 K. Near or below the simulated amounts of C*, DFT's layers rebuild the face or react, so their saturation is unsure, and a real face may go on reacting.", "rev-vdW-DF2": 448.0, "optB88-vdW": 423.0}, {"member": "Co(iPr-amd)2", "note": "No temperature can be given in RPBE. As the precursor lands, a ligand already lets go of much of its hold on the metal, so its binding includes that, and its first barriers aren't those of the whole molecule. Whether a search finds such a form is partly chance, and can make similar precursors' binding differ by over 2 eV. The precursor's carbon has no sink in the model's main runs, so any that stays shuts the face, and limits the growth by assumption. A lack of deposition by the precursor alone, or a window's upper end, is therefore no sign that it's stable. In the other limit, if its carbon can also become graphite with no barrier, which may be too easy, the precursor alone first goes on depositing at 375 °C in rev-vdW-DF2. Only bare C atoms and chains become graphite, so any other fragments can jam the face, and delay that by over 100 K. Each functional takes free Co(iPr-amd)2 at its own lowest spin, with 1 unpaired electron in rev-vdW-DF2, but 3 in r²SCAN+rVV10 and 3 in RPBE. On the face they all began from rev-vdW-DF2's spin, so one that favours another may bind it too weakly, by up to several tenths of an eV. Near or below the simulated amounts of C*, DFT's layers rebuild the face or react, so their saturation is unsure, and a real face may go on reacting.", "rev-vdW-DF2": 648.0, "optB88-vdW": 648.0}, {"member": "Co(tmeda)Cl2", "note": "No temperature can be given in rev-vdW-DF2, r²SCAN+rVV10, optB88-vdW and RPBE. The precursor's carbon has no sink in the model's main runs, so any that stays shuts the face, and limits the growth by assumption. A lack of deposition by the precursor alone, or a window's upper end, is therefore no sign that it's stable. In the other limit, if its carbon can also become graphite with no barrier, which may be too easy, the precursor alone still stops up to 650 °C in rev-vdW-DF2. Other residues, or fragments that don't reach bare C, can still shut the face, so that is no sign of stability either."}, {"member": "Co2(CO)8", "note": "Perhaps lower in rev-vdW-DF2, r²SCAN+rVV10, optB88-vdW and RPBE. With no Hubbard U, rev-vdW-DF2 forms CoO from its elements with a static energy of -1.58 eV, 32% less in size than r²SCAN+rVV10's -2.33, so it may miss an oxide. The precursor's carbon has no sink in the model's main runs, so any that stays shuts the face, and limits the growth by assumption. A lack of deposition by the precursor alone, or a window's upper end, is therefore no sign that it's stable. In the other limit, if its carbon can also become graphite with no barrier, which may be too easy, the precursor alone first goes on depositing at 50 °C in rev-vdW-DF2. Only bare C atoms and chains become graphite, so any other fragments can jam the face, and delay that by over 100 K.", "rev-vdW-DF2": 323.0, "r²SCAN+rVV10": 323.0, "optB88-vdW": 323.0, "RPBE": 323.0}, {"member": "CoCp(CO)2", "note": "With shared crowding, 523 K. With no Hubbard U, rev-vdW-DF2 forms CoO from its elements with a static energy of -1.58 eV, 32% less in size than r²SCAN+rVV10's -2.33, so it may miss an oxide. The precursor's carbon has no sink in the model's main runs, so any that stays shuts the face, and limits the growth by assumption. A lack of deposition by the precursor alone, or a window's upper end, is therefore no sign that it's stable. In the other limit, if its carbon can also become graphite with no barrier, which may be too easy, the precursor alone first goes on depositing at 225 °C in rev-vdW-DF2. Only bare C atoms and chains become graphite, so any other fragments can jam the face, and delay that by over 100 K.", "rev-vdW-DF2": 498.0, "r²SCAN+rVV10": 548.0, "optB88-vdW": 548.0, "RPBE": 548.0}, {"member": "CoCp2", "note": "No temperature can be given in RPBE. With shared crowding, 498 K. The precursor's carbon has no sink in the model's main runs, so any that stays shuts the face, and limits the growth by assumption. A lack of deposition by the precursor alone, or a window's upper end, is therefore no sign that it's stable. In the other limit, if its carbon can also become graphite with no barrier, which may be too easy, the precursor alone first goes on depositing at 200 °C in rev-vdW-DF2. Only bare C atoms and chains become graphite, so any other fragments can jam the face, and delay that by over 100 K.", "r²SCAN+rVV10": 523.0, "optB88-vdW": 523.0}]}, {"quantity": "the width of the film's window of self-limited growth up to 400 °C, in K (25 for each temperature in it)", "methods_and_checks": ["Our own mean-field simulations of thermal ALD on one face of the film, every 25 °C from 50 to 650 °C, with rate constants from plane-wave DFT: rev-vdW-DF2's structures and vibrations, and each functional's single points. Doses are 10 Pa of the precursor for 2 s and 100 Pa of each co-reactant for 10 s. optB88-vdW is close kin to rev-vdW-DF2, and RPBE has no dispersion, which can give a molecule a false barrier to landing. The model has only the film's own surface and buries free carbon only where a quantity says so, so it can miss the decomposition that ends a real window. It assumes that by-products never return, so that an uphill cycle can run, that a dose of Si or B limits itself, and that just one layer of a compound film can react in a cycle, and mixes freely. It also assumes that H and a co-reactant's own species don't crowd the precursor's, though in DFT's layers they do. Many windows rest on that, so a note gives rev-vdW-DF2's value with shared crowding where it differs. Each cycle has its own list of steps, whose choice can change a carbon-bearing precursor's growth hundreds of times, and decide whether there is any. A full layer can jam, since a step's products need their whole size in it, which can give a false lack of growth. Growth can be very sensitive to those sizes: making one residue 7% smaller cut one cycle's a hundredfold, and giving fragments that differ only in H their own sizes, in place of one, moved some onsets by over 200 K, in several functionals alike. Growth counts as the film's where it's near its composition, the precursor doesn't go on depositing with its residues, and no one foreign solid stays favoured, with over one atom a nm² of its foreign elements on the face, through all the doses (in unlimited growth, the precursor's) of the last cycle, or of most of the last ones where they swing. One usually is after some dose, so a real film may be impure. Growth doesn't count as self-limited where a longer dose of the precursor, or of a co-reactant with Al or Zn, was found to raise the deposit steeply, to several layers. All four functionals put every checked deposition from a halide, a carbonyl or RuO4 too far uphill, by about half of its enthalpy's mean size, so a lack of growth, or etching, may be false even where they agree. This model missed our pass mark against published processes (70% of each outcome right, and temperatures within 50 K, better than guessing their median and 75% in order). So did an earlier version, whose cases guided its changes. It ran at its own doses, on flat faces, and is fitted to no case, but wasn't built blind to any. Growth counted, self-limited or not, at any temperature that the paper tried, unless one foreign solid stayed favoured. The figures are rev-vdW-DF2's. Its new cases are too few for a pass. Of 6 processes that grew the metal, it grew it in 3, but all of those are just old cases with one more dose. In 6 that grew an oxide or a nitride, it grew no metal, but nothing else either. For 7 precursors, its temperatures of decomposition were a mean 219 K from the published ones (42% of the absolute temperature; +162 K with its sign), or 120 K (23%; +40 K) if their carbon can become graphite, against 85 K for guessing their median. Many of the published ones are only upper bounds, and one is disputed. On the old cases, which are no test of the changes, it grew the metal in 19 of the 24 that did (RPBE in 4, and rev-vdW-DF2 in 2 if every adsorbate crowds every other), and wrongly in 3 of the 11 that didn't. It was off by 78 K (16%; +58 K) in 18 lowest reported temperatures of growth, against 47 K for guessing, and by 267 K (50%; +255 K) in 8 of decomposition, or 126 K (24%; +37 K) with graphite, against 86 K. Temperatures outside 50 to 650 °C count as those ends, and without graphite 9 of the 15 precursors didn't decompose below 650 °C. Most of the processes that grew the metal burn the ligands of Ru, Rh or Ir, and none confirms the model's growth from a chloride, or of a silicide or an aluminide. The model also missed our pass mark on published processes for Co, Cu, Ni, Pt, W and four nitrides, with no silicide or aluminide among them. They were listed beforehand, but the model was then changed after runs on closely related cycles, and a few weren't calculated. In rev-vdW-DF2 it grew the metal in 13 of 15 that did (7 if every adsorbate crowds every other, and 4 in RPBE), though two of those were only a Cu precursor's own decomposition. The count stayed at 13 until more of nitrogen's steps were added, which made it 14, but that came after these results had been seen, so the gain is no test. It grew the metal in just 2 of 12 more that had been set aside as poorer tests. It grew a conducting nitride in 2 of 10 that did, and only from 450 °C. Of 28 that gave an oxide, another nitride or nothing, it wrongly grew the conductor in 11 (4 with that crowding), and nothing in 14. With O₂ or O₃ as the only co-reactant, all 12 processes of Co, Cu, Ni and W really gave oxides, but it gave the metal in 7. It was off by a mean 122 K (23% of the absolute temperature; +89 K with its sign) in 11 lowest reported temperatures of growth, most of all on the nitrides, against 79 K for guessing their median. In 11 temperatures of decomposition, many only bounds and none on Cu or Ni, it was off by 264 K (51%; +264 K), or 135 K (26%; +84 K) with graphite, against 66 K. Those figures count as 650 °C the 2 that didn't grow below that, and the 7 that didn't decompose (1 with graphite)."], "members": [{"member": "Co(CH2CHCH2)(CO)3", "note": "With shared crowding, 0 K. The precursor's own deposition leaves 25 K of rev-vdW-DF2's window if its carbon can also become graphite with no barrier. At 250 °C rev-vdW-DF2 favours solid C after Co(CH2CHCH2)(CO)3, by 1.08 eV an atom; and Co3O4 after O3, by 0.87 eV an atom. The model keeps such atoms on top, for another dose to remove, so a real film may be less pure, or that solid. With O2 or O3 alone, all 12 checked published processes of Co, Cu, Ni and W gave oxides, which can't grow in these cycles, so the growth of metallic Co is probably false. With no Hubbard U, rev-vdW-DF2 forms CoO from its elements with a static energy of -1.58 eV, 32% less in size than r²SCAN+rVV10's -2.33, so it may miss an oxide. The precursor's carbon has no sink in the model's main runs, so any that stays shuts the face, and limits the growth by assumption. A lack of deposition by the precursor alone, or a window's upper end, is therefore no sign that it's stable. In the other limit, if its carbon can also become graphite with no barrier, which may be too easy, the precursor alone first goes on depositing at 100 °C in rev-vdW-DF2. Only bare C atoms and chains become graphite, so any other fragments can jam the face, and delay that by over 100 K. CoO leaves as fast as its vapour pressure in the model allows at 650 °C in RPBE. That rate is an upper bound, and the pressure can be several powers of ten off, so any etching, onset or end of growth there is unsure. Near or below the simulated amounts of C*, DFT's layers rebuild the face or react, so their saturation is unsure, and a real face may go on reacting.", "rev-vdW-DF2": 325.0, "optB88-vdW": 300.0, "RPBE": 250.0}, {"member": "Co(CO)3(NO)", "note": "With O2 or O3 alone, all 12 checked published processes of Co, Cu, Ni and W gave oxides, which can't grow in these cycles, so the growth of metallic Co is probably false. With no Hubbard U, rev-vdW-DF2 forms CoO from its elements with a static energy of -1.58 eV, 32% less in size than r²SCAN+rVV10's -2.33, so it may miss an oxide. The precursor's carbon has no sink in the model's main runs, so any that stays shuts the face, and limits the growth by assumption. A lack of deposition by the precursor alone, or a window's upper end, is therefore no sign that it's stable. In the other limit, if its carbon can also become graphite with no barrier, which may be too easy, the precursor alone first goes on depositing at 225 °C in rev-vdW-DF2. Only bare C atoms and chains become graphite, so any other fragments can jam the face, and delay that by over 100 K. CoO leaves as fast as its vapour pressure in the model allows at 650 °C in RPBE. That rate is an upper bound, and the pressure can be several powers of ten off, so any etching, onset or end of growth there is unsure. Growth counts as self-limited at 275 °C in RPBE, but may not be saturated, since at up to 100 K less the deposit rises steeply with a longer dose.", "rev-vdW-DF2": 0.0, "r²SCAN+rVV10": 0.0, "optB88-vdW": 0.0, "RPBE": 50.0}, {"member": "Co(EtCp)2", "note": "With shared crowding, 0 K. The precursor's own deposition leaves 0 K of rev-vdW-DF2's window if its carbon can also become graphite with no barrier. At 350 °C rev-vdW-DF2 favours solid C after Co(EtCp)2, by 0.72 eV an atom; and Co3O4 after O3, by 0.81 eV an atom. The model keeps such atoms on top, for another dose to remove, so a real film may be less pure, or that solid. With O2 or O3 alone, all 12 checked published processes of Co, Cu, Ni and W gave oxides, which can't grow in these cycles, so the growth of metallic Co is probably false. With no Hubbard U, rev-vdW-DF2 forms CoO from its elements with a static energy of -1.58 eV, 32% less in size than r²SCAN+rVV10's -2.33, so it may miss an oxide. The precursor's carbon has no sink in the model's main runs, so any that stays shuts the face, and limits the growth by assumption. A lack of deposition by the precursor alone, or a window's upper end, is therefore no sign that it's stable. In the other limit, if its carbon can also become graphite with no barrier, which may be too easy, the precursor alone first goes on depositing at 200 °C in rev-vdW-DF2. Only bare C atoms and chains become graphite, so any other fragments can jam the face, and delay that by over 100 K. CoO leaves as fast as its vapour pressure in the model allows at 650 °C in RPBE. That rate is an upper bound, and the pressure can be several powers of ten off, so any etching, onset or end of growth there is unsure. Near or below the simulated amounts of C*, DFT's layers rebuild the face or react, so their saturation is unsure, and a real face may go on reacting.", "rev-vdW-DF2": 150.0, "r²SCAN+rVV10": 50.0, "RPBE": 0.0}, {"member": "Co(Me-amd)2", "note": "With shared crowding, 0 K. The precursor's own deposition leaves 0 K of rev-vdW-DF2's window if its carbon can also become graphite with no barrier. At 350 °C rev-vdW-DF2 favours solid C after Co(Me-amd)2, by 0.81 eV an atom; and Co3O4 after O3, by 0.81 eV an atom. The model keeps such atoms on top, for another dose to remove, so a real film may be less pure, or that solid. With O2 or O3 alone, all 12 checked published processes of Co, Cu, Ni and W gave oxides, which can't grow in these cycles, so the growth of metallic Co is probably false. With no Hubbard U, rev-vdW-DF2 forms CoO from its elements with a static energy of -1.58 eV, 32% less in size than r²SCAN+rVV10's -2.33, so it may miss an oxide. The precursor's carbon has no sink in the model's main runs, so any that stays shuts the face, and limits the growth by assumption. A lack of deposition by the precursor alone, or a window's upper end, is therefore no sign that it's stable. In the other limit, if its carbon can also become graphite with no barrier, which may be too easy, the precursor alone first goes on depositing at 250 °C in rev-vdW-DF2. Only bare C atoms and chains become graphite, so any other fragments can jam the face, and delay that by over 100 K. CoO leaves as fast as its vapour pressure in the model allows at 650 °C in RPBE. That rate is an upper bound, and the pressure can be several powers of ten off, so any etching, onset or end of growth there is unsure. Each functional takes free Co(Me-amd)2 at its own lowest spin, with 1 unpaired electron in rev-vdW-DF2, but 3 in r²SCAN+rVV10. On the face they all began from rev-vdW-DF2's spin, so one that favours another may bind it too weakly, by up to several tenths of an eV. Near or below the simulated amounts of C*, DFT's layers rebuild the face or react, so their saturation is unsure, and a real face may go on reacting.", "r²SCAN+rVV10": 50.0, "optB88-vdW": 75.0, "RPBE": 0.0}, {"member": "Co(acac)2", "note": "With shared crowding, 0 K. The precursor's own deposition leaves 0 K of rev-vdW-DF2's window if its carbon can also become graphite with no barrier. At 325 °C rev-vdW-DF2 favours solid C after Co(acac)2, by 0.84 eV an atom; and Co3O4 after O3, by 0.82 eV an atom. The model keeps such atoms on top, for another dose to remove, so a real film may be less pure, or that solid. With O2 or O3 alone, all 12 checked published processes of Co, Cu, Ni and W gave oxides, which can't grow in these cycles, so the growth of metallic Co is probably false. With no Hubbard U, rev-vdW-DF2 forms CoO from its elements with a static energy of -1.58 eV, 32% less in size than r²SCAN+rVV10's -2.33, so it may miss an oxide. The precursor's carbon has no sink in the model's main runs, so any that stays shuts the face, and limits the growth by assumption. A lack of deposition by the precursor alone, or a window's upper end, is therefore no sign that it's stable. In the other limit, if its carbon can also become graphite with no barrier, which may be too easy, the precursor alone first goes on depositing at 150 °C in rev-vdW-DF2. Only bare C atoms and chains become graphite, so any other fragments can jam the face, and delay that by over 100 K. CoO leaves as fast as its vapour pressure in the model allows at 650 °C in RPBE. That rate is an upper bound, and the pressure can be several powers of ten off, so any etching, onset or end of growth there is unsure. Each functional takes free Co(acac)2 at its own lowest spin, with 1 unpaired electron in rev-vdW-DF2, but 3 in r²SCAN+rVV10. On the face they all began from rev-vdW-DF2's spin, so one that favours another may bind it too weakly, by up to several tenths of an eV. At 225 °C in rev-vdW-DF2 the cycles don't settle, but swing, and their mean is given. Such swings need the model's uniform layer, and may not be real. Near or below the simulated amounts of C*, DFT's layers rebuild the face or react, so their saturation is unsure, and a real face may go on reacting.", "rev-vdW-DF2": 175.0, "r²SCAN+rVV10": 150.0, "optB88-vdW": 150.0, "RPBE": 0.0}, {"member": "Co(acac)3", "note": "With shared crowding, 0 K. The precursor's own deposition leaves 0 K of rev-vdW-DF2's window if its carbon can also become graphite with no barrier. At 325 °C rev-vdW-DF2 favours solid C after Co(acac)3, by 0.75 eV an atom; and Co3O4 after O3, by 0.82 eV an atom. The model keeps such atoms on top, for another dose to remove, so a real film may be less pure, or that solid. With O2 or O3 alone, all 12 checked published processes of Co, Cu, Ni and W gave oxides, which can't grow in these cycles, so the growth of metallic Co is probably false. With no Hubbard U, rev-vdW-DF2 forms CoO from its elements with a static energy of -1.58 eV, 32% less in size than r²SCAN+rVV10's -2.33, so it may miss an oxide. As the precursor lands, a ligand already lets go of much of its hold on the metal, so its binding includes that, and its first barriers aren't those of the whole molecule. Whether a search finds such a form is partly chance, and can make similar precursors' binding differ by over 2 eV. The precursor's carbon has no sink in the model's main runs, so any that stays shuts the face, and limits the growth by assumption. A lack of deposition by the precursor alone, or a window's upper end, is therefore no sign that it's stable. In the other limit, if its carbon can also become graphite with no barrier, which may be too easy, the precursor alone first goes on depositing at 175 °C in rev-vdW-DF2. Only bare C atoms and chains become graphite, so any other fragments can jam the face, and delay that by over 100 K. CoO leaves as fast as its vapour pressure in the model allows at 650 °C in RPBE. That rate is an upper bound, and the pressure can be several powers of ten off, so any etching, onset or end of growth there is unsure. Near or below the simulated amounts of C*, DFT's layers rebuild the face or react, so their saturation is unsure, and a real face may go on reacting.", "rev-vdW-DF2": 200.0, "r²SCAN+rVV10": 50.0, "optB88-vdW": 150.0, "RPBE": 0.0}, {"member": "Co(iPr-amd)2", "note": "With shared crowding, 0 K. The precursor's own deposition leaves 50 K of rev-vdW-DF2's window if its carbon can also become graphite with no barrier. At 375 °C rev-vdW-DF2 favours solid C after Co(iPr-amd)2, by 0.69 eV an atom; and Co3O4 after O3, by 0.79 eV an atom. The model keeps such atoms on top, for another dose to remove, so a real film may be less pure, or that solid. With O2 or O3 alone, all 12 checked published processes of Co, Cu, Ni and W gave oxides, which can't grow in these cycles, so the growth of metallic Co is probably false. With no Hubbard U, rev-vdW-DF2 forms CoO from its elements with a static energy of -1.58 eV, 32% less in size than r²SCAN+rVV10's -2.33, so it may miss an oxide. As the precursor lands, a ligand already lets go of much of its hold on the metal, so its binding includes that, and its first barriers aren't those of the whole molecule. Whether a search finds such a form is partly chance, and can make similar precursors' binding differ by over 2 eV. The precursor's carbon has no sink in the model's main runs, so any that stays shuts the face, and limits the growth by assumption. A lack of deposition by the precursor alone, or a window's upper end, is therefore no sign that it's stable. In the other limit, if its carbon can also become graphite with no barrier, which may be too easy, the precursor alone first goes on depositing at 375 °C in rev-vdW-DF2. Only bare C atoms and chains become graphite, so any other fragments can jam the face, and delay that by over 100 K. CoO leaves as fast as its vapour pressure in the model allows at 650 °C in RPBE. That rate is an upper bound, and the pressure can be several powers of ten off, so any etching, onset or end of growth there is unsure. Each functional takes free Co(iPr-amd)2 at its own lowest spin, with 1 unpaired electron in rev-vdW-DF2, but 3 in r²SCAN+rVV10 and 3 in RPBE. On the face they all began from rev-vdW-DF2's spin, so one that favours another may bind it too weakly, by up to several tenths of an eV. Near or below the simulated amounts of C*, DFT's layers rebuild the face or react, so their saturation is unsure, and a real face may go on reacting.", "rev-vdW-DF2": 75.0, "r²SCAN+rVV10": 100.0, "optB88-vdW": 75.0, "RPBE": 0.0}, {"member": "Co(tmeda)Cl2", "note": "With no Hubbard U, rev-vdW-DF2 forms CoO from its elements with a static energy of -1.58 eV, 32% less in size than r²SCAN+rVV10's -2.33, so it may miss an oxide. The precursor's carbon has no sink in the model's main runs, so any that stays shuts the face, and limits the growth by assumption. A lack of deposition by the precursor alone, or a window's upper end, is therefore no sign that it's stable. In the other limit, if its carbon can also become graphite with no barrier, which may be too easy, the precursor alone still stops up to 650 °C in rev-vdW-DF2. Other residues, or fragments that don't reach bare C, can still shut the face, so that is no sign of stability either. CoO leaves as fast as its vapour pressure in the model allows at 650 °C in RPBE. That rate is an upper bound, and the pressure can be several powers of ten off, so any etching, onset or end of growth there is unsure.", "rev-vdW-DF2": 0.0, "r²SCAN+rVV10": 0.0, "optB88-vdW": 0.0, "RPBE": 0.0}, {"member": "Co2(CO)8", "note": "With shared crowding, 0 K. At 50 °C rev-vdW-DF2 favours solid Co3O4 after O3, by 0.99 eV an atom. The model keeps such atoms on top, for another dose to remove, so a real film may be less pure, or that solid. With O2 or O3 alone, all 12 checked published processes of Co, Cu, Ni and W gave oxides, which can't grow in these cycles, so the growth of metallic Co is probably false. With no Hubbard U, rev-vdW-DF2 forms CoO from its elements with a static energy of -1.58 eV, 32% less in size than r²SCAN+rVV10's -2.33, so it may miss an oxide. The precursor's carbon has no sink in the model's main runs, so any that stays shuts the face, and limits the growth by assumption. A lack of deposition by the precursor alone, or a window's upper end, is therefore no sign that it's stable. In the other limit, if its carbon can also become graphite with no barrier, which may be too easy, the precursor alone first goes on depositing at 50 °C in rev-vdW-DF2. Only bare C atoms and chains become graphite, so any other fragments can jam the face, and delay that by over 100 K. CoO leaves as fast as its vapour pressure in the model allows at 650 °C in RPBE. That rate is an upper bound, and the pressure can be several powers of ten off, so any etching, onset or end of growth there is unsure.", "r²SCAN+rVV10": 0.0, "RPBE": 0.0}, {"member": "CoCp(CO)2", "note": "With shared crowding, 0 K. The precursor's own deposition leaves 25 K of rev-vdW-DF2's window if its carbon can also become graphite with no barrier. At 300 °C rev-vdW-DF2 favours solid C after CoCp(CO)2, by 0.99 eV an atom; and Co3O4 after O3, by 0.84 eV an atom. The model keeps such atoms on top, for another dose to remove, so a real film may be less pure, or that solid. With O2 or O3 alone, all 12 checked published processes of Co, Cu, Ni and W gave oxides, which can't grow in these cycles, so the growth of metallic Co is probably false. With no Hubbard U, rev-vdW-DF2 forms CoO from its elements with a static energy of -1.58 eV, 32% less in size than r²SCAN+rVV10's -2.33, so it may miss an oxide. The precursor's carbon has no sink in the model's main runs, so any that stays shuts the face, and limits the growth by assumption. A lack of deposition by the precursor alone, or a window's upper end, is therefore no sign that it's stable. In the other limit, if its carbon can also become graphite with no barrier, which may be too easy, the precursor alone first goes on depositing at 225 °C in rev-vdW-DF2. Only bare C atoms and chains become graphite, so any other fragments can jam the face, and delay that by over 100 K. CoO leaves as fast as its vapour pressure in the model allows at 650 °C in RPBE. That rate is an upper bound, and the pressure can be several powers of ten off, so any etching, onset or end of growth there is unsure. ", "rev-vdW-DF2": 225.0, "r²SCAN+rVV10": 100.0, "optB88-vdW": 75.0, "RPBE": 75.0}, {"member": "CoCp2", "note": "With shared crowding, 0 K. The precursor's own deposition leaves 0 K of rev-vdW-DF2's window if its carbon can also become graphite with no barrier. At 350 °C rev-vdW-DF2 favours solid C after CoCp2, by 0.90 eV an atom; and Co3O4 after O3, by 0.81 eV an atom. The model keeps such atoms on top, for another dose to remove, so a real film may be less pure, or that solid. With O2 or O3 alone, all 12 checked published processes of Co, Cu, Ni and W gave oxides, which can't grow in these cycles, so the growth of metallic Co is probably false. With no Hubbard U, rev-vdW-DF2 forms CoO from its elements with a static energy of -1.58 eV, 32% less in size than r²SCAN+rVV10's -2.33, so it may miss an oxide. The precursor's carbon has no sink in the model's main runs, so any that stays shuts the face, and limits the growth by assumption. A lack of deposition by the precursor alone, or a window's upper end, is therefore no sign that it's stable. In the other limit, if its carbon can also become graphite with no barrier, which may be too easy, the precursor alone first goes on depositing at 200 °C in rev-vdW-DF2. Only bare C atoms and chains become graphite, so any other fragments can jam the face, and delay that by over 100 K. CoO leaves as fast as its vapour pressure in the model allows at 650 °C in RPBE. That rate is an upper bound, and the pressure can be several powers of ten off, so any etching, onset or end of growth there is unsure.", "rev-vdW-DF2": 150.0, "r²SCAN+rVV10": 50.0, "optB88-vdW": 100.0, "RPBE": 0.0}, {"member": "CoH(PF3)4", "note": "With O2 or O3 alone, all 12 checked published processes of Co, Cu, Ni and W gave oxides, which can't grow in these cycles, so the growth of metallic Co is probably false. With no Hubbard U, rev-vdW-DF2 forms CoO from its elements with a static energy of -1.58 eV, 32% less in size than r²SCAN+rVV10's -2.33, so it may miss an oxide. CoO leaves as fast as its vapour pressure in the model allows at 650 °C in RPBE. That rate is an upper bound, and the pressure can be several powers of ten off, so any etching, onset or end of growth there is unsure.", "rev-vdW-DF2": 0.0, "r²SCAN+rVV10": 0.0, "optB88-vdW": 0.0, "RPBE": 0.0}]}]}